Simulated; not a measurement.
{"property": "nucleation of a metal on a surface: a small cluster, flat against heaped", "metal": "Ti", "atoms": 6, "substrate": "Ru(0001)", "series": ["Ti clusters on Ru(0001), by the number of atoms", "Clusters of 6 atoms on Ru(0001), by the metal", "Clusters of 6 Ti atoms, by the substrate"], "slab": "The slab was cut from the bulk crystal, and its lowest 32 atoms are held. Its cell has 64 atoms.", "method": "Plane-wave PAW DFT, with a dipole correction, a 3×3 k-mesh and 0.15 eV of Gaussian smearing, from which the energies are extrapolated to none. r²SCAN+rVV10 (cutoff 450 eV) chose the structures. RPBE (420 eV) and PBEsol (420 eV) relaxed those again wherever they give a value, with no wider search. Each of these has its own lattice constant, with r²SCAN+rVV10's c/a. In the DFT code each final energy had a search for lower electronic states with collinear spins, which doesn't try every magnetic order. There is no spin–orbit, zero-point or thermal term, and no vibrations were calculated. The free atom is in each method's lowest state, which needn't be the real atom's.", "search": "The learned potentials PET-MAD-S v1.6.0 and PET-OMat-S v1.0.0 (with D3) relaxed 220 random, grown and altered starts, and any that split or came within 4.3 Å of its periodic image was dropped. r²SCAN+rVV10 at 450 eV on a 2×2 k-mesh shifted off Γ began to relax 14 of their low structures, and went on with 6, of which 3 had the full settings. A potential also chose some of the relaxations' steps, but every structure here ends on DFT's own forces (at most 0.06 eV/Å, or 0.08 in the other relaxed methods).", "definitions": "A cluster is heaped if an atom sits on top of others, or stands over 1.2 Å above one and clearly further from the slab, so an upright one counts. Any other is called flat, and can be tilted, puckered or even three-dimensional. Either may be a saddle. One under which a bond of the slab has parted counts apart, as reacted. Reactions, alloying and defects weren't searched for. But for their difference, the energies are of the lower of flat and heaped, and a positive binding is a gain.", "known_errors": "This method missed our own marks against measurements. In r²SCAN+rVV10, dimers' binding on metals had a median error of 47% (0.09 eV; always guessing the measured median gives 34%), too strong in 6 of 14, with the right sign in 10 of 11 changes over 0.1 eV. Lone atoms' binding, nearly all on metals, had a median error of 26% (0.53 eV; always guessing the measured median gives 15%), too strong in 21 of 26, with the right sign in 48 of 62 changes over 0.1 eV. Whether the flat cluster of six is the lower gave the observed wetting in 50 of 59 pairs, and wrongly said 'wets' in 9 and 'does not wet' in 0, while guessing that metals alone are wetted gets 50. No nitride, silica or passivated face was among these. A search of twice the effort from another seed, on 25 random pairs of this sort, ended over 0.1 eV lower for 8 of 129 structures and as much higher for 1 (by at most 1.2 eV, or 11% of that one's binding against free atoms). It found 6 forms that the first hadn't, and missed 3. With a denser mesh (and a metal one layer thicker) or a wider sheet, the binding per atom of 12 clusters of four against free atoms moved by at most 0.09 eV (2%). Heaped less flat moved by at most 0.11 eV (10% of its mean size), but for one case whose new search missed the lowest heap, by 2.0 eV.", "doubts": ["Some of these results are doubtful; see the notes after them."], "energies_eV": {"heaped less flat, for the whole cluster (positive if flat is lower)": {"r²SCAN+rVV10": 2.7, "RPBE": 2.5, "PBEsol": 2.8}, "binding per atom, against lone adatoms": {"r²SCAN+rVV10": -0.21, "RPBE": -0.17, "PBEsol": -0.2}, "binding of the last atom, against a lone adatom": {"r²SCAN+rVV10": -0.43, "RPBE": -0.38, "PBEsol": -0.41}, "energy per atom over the bulk metal": {"r²SCAN+rVV10": -0.8, "RPBE": -0.63, "PBEsol": -0.72}, "binding per atom, against free atoms": {"r²SCAN+rVV10": 5.67, "RPBE": 5.44, "PBEsol": 6.54}, "binding against two clusters, of 4 and 2 atoms": {"r²SCAN+rVV10": -0.62, "RPBE": -0.56, "PBEsol": -0.6}, "binding against two clusters, of 3 and 3 atoms": {"r²SCAN+rVV10": -0.94, "RPBE": -0.84, "PBEsol": -0.87}}, "agreement_on_the_sign": {"heaped less flat, for the whole cluster (positive if flat is lower)": "all 3 methods agree", "binding per atom, against lone adatoms": "all 3 methods agree"}, "structures_in_r²SCAN+rVV10": {"surface_cell_ang": [[10.79, 0.0], [5.39, 9.34]], "flat": {"shape": "planar", "raised_atoms": 0, "distances_between_neighbours_ang": [3.1, 3.1, 3.1, 3.1, 3.1, 3.1, 3.14, 3.14, 3.15], "each_atom's_nearest_in_the_slab_ang": ["Ru 2.34, Ru 2.35, Ru 2.51", "Ru 2.35, Ru 2.35, Ru 2.51", "Ru 2.34, Ru 2.35, Ru 2.51", "Ru 2.19", "Ru 2.19", "Ru 2.19"], "heights_over_the_clean_slab's_highest_atom_but_H_ang": [1.97, 1.96, 1.96, 1.87, 1.87, 1.87], "largest_move_of_a_slab_atom_but_H_ang": 0.23, "bader_charge_e": 5.55, "atoms'_Hirshfeld_moments_muB": [0.4, 0.4, 0.4, 0.2, 0.2, 0.2], "moment_of_the_cell_muB": 1.8, "work_function_eV": 3.03, "binding_within_the_cluster_lifted_off_and_frozen_eV": 8.08, "binding_of_that_frozen_cluster_to_the_slab_eV": 25.95, "distance_to_its_periodic_image_ang": 4.6, "atoms_from_its_middle_ang": ["Ti -1.57 0.91 0.05", "Ti 1.57 0.91 0.05", "Ti 0.00 -1.82 0.05", "Ti 3.10 -1.79 -0.05", "Ti -3.10 -1.79 -0.05", "Ti 0.00 3.58 -0.05"], "nearest_slab_atoms_ang": ["Ru 0.00 4.73 -1.91", "Ru 4.10 -2.37 -1.91", "Ru -4.10 -2.37 -1.91", "Ru 1.36 -2.40 -1.77", "Ru -1.40 2.38 -1.77", "Ru 1.40 2.38 -1.77", "Ru -2.76 0.02 -1.77", "Ru -1.36 -2.40 -1.77", "Ru 2.76 0.02 -1.77", "Ru 0.00 0.00 -1.69"]}, "heaped": {"shape": "three-dimensional", "raised_atoms": 1, "distances_between_neighbours_ang": [2.56, 2.81, 2.87, 2.96, 2.97, 3.05, 3.06, 3.07, 3.07, 3.08], "each_atom's_nearest_in_the_slab_ang": ["Ru 2.34, Ru 2.34, Ru 2.56", "Ru 2.41, Ru 2.47, Ru 2.48", "Ru 2.41, Ru 2.46, Ru 2.54", "Ru 2.41, Ru 2.45, Ru 2.52", "Ru 4.18", "Ru 2.31, Ru 2.32"], "heights_over_the_clean_slab's_highest_atom_but_H_ang": [1.88, 1.96, 1.95, 1.94, 4.06, 1.92], "largest_move_of_a_slab_atom_but_H_ang": 0.14, "bader_charge_e": 4.44, "atoms'_Hirshfeld_moments_muB": [0.0, 0.3, 0.3, 0.3, 2.2, 0.0], "moment_of_the_cell_muB": 3.3, "work_function_eV": 3.25, "binding_within_the_cluster_lifted_off_and_frozen_eV": 10.09, "binding_of_that_frozen_cluster_to_the_slab_eV": 21.23, "distance_to_its_periodic_image_ang": 4.6, "atoms_from_its_middle_ang": ["Ti -0.62 -3.20 -0.40", "Ti -2.08 -0.51 -0.33", "Ti 0.97 -0.56 -0.34", "Ti -0.54 2.01 -0.34", "Ti -0.27 0.19 1.78", "Ti 2.54 2.07 -0.37"], "nearest_slab_atoms_ang": ["Ru 2.04 3.42 -2.17", "Ru 3.48 0.96 -2.18", "Ru 0.80 -3.68 -2.21", "Ru -2.04 -3.67 -2.20", "Ru -1.99 1.05 -2.16", "Ru -0.63 3.45 -2.28", "Ru 2.14 -1.36 -2.29", "Ru 0.75 1.04 -2.19", "Ru -3.39 -1.35 -2.25", "Ru -0.63 -1.34 -2.16", "Ru 4.78 3.35 -2.22"]}}, "lone_adatom": {"binding_against_the_free_atom_eV": {"r²SCAN+rVV10": 5.88, "RPBE": 5.61, "PBEsol": 6.74}, "in_r²SCAN+rVV10": {"each_atom's_nearest_in_the_slab_ang": ["Ru 2.37, Ru 2.37, Ru 2.37"], "heights_over_the_clean_slab's_highest_atom_but_H_ang": [1.76], "largest_move_of_a_slab_atom_but_H_ang": 0.1, "bader_charge_e": 1.12, "atoms'_Hirshfeld_moments_muB": [0.0], "moment_of_the_cell_muB": 0.0, "work_function_eV": 4.33}}, "free_atom's_unpaired_electrons": {"r²SCAN+rVV10": 4.0, "RPBE": 3.7, "PBEsol": 4.0}, "bulk_metal_cohesive_energy_eV": {"r²SCAN+rVV10": 4.87, "RPBE": 4.81, "PBEsol": 5.82}, "clean_slab_in_r²SCAN+rVV10": {"work_function_eV": 5.15}, "other_runs": "Those of the lone adatom, the clean slab and the other references are in this pair's record of two atoms, and each smaller cluster's in its own.", "notes_on_the_results": {"doubts": ["With 6 Ti a learned potential gave a lower structure that came too near its periodic image, such as an endless chain, so a larger cell may hold a lower and longer shape.", "The program questioned the state or energy of the flat cluster of 5 in r²SCAN+rVV10 (unconfirmed_state) and the flat cluster in r²SCAN+rVV10 (unconfirmed_state)."]}, "run_times": ["search for a cluster's structures on the learned potential PET-MAD-S v1.6.0 (70 atoms): 1,051 s on 8 vCPUs (AMD EPYC).", "search for a cluster's structures on the learned potential PET-OMat-S v1.0.0 (70 atoms): 625 s on 8 vCPUs (AMD EPYC).", "r²SCAN+rVV10 points of a first look at a cluster (first steps chosen on PET-MAD-S v1.6.0, corrected to them), in the DFT code, 5 runs (70 atoms): 345 to 719 s each on 8 vCPUs (AMD EPYC, Intel Xeon).", "r²SCAN+rVV10 points of a first look at a cluster (first steps chosen on PET-OMat-S v1.0.0, corrected to them), in the DFT code, 9 runs (70 atoms): 285 to 672 s each on 8 vCPUs (AMD EPYC).", "r²SCAN+rVV10 points that relax a cluster (first steps chosen on PET-OMat-S v1.0.0, corrected to them), in the DFT code (70 atoms): 398 s on 8 vCPUs (AMD EPYC).", "r²SCAN+rVV10 points that relax a cluster (first steps chosen on PET-MAD-S v1.6.0, corrected to them), in the DFT code, 2 runs (70 atoms): 481 to 3,638 s each on 8 vCPUs (AMD EPYC).", "r²SCAN+rVV10 points that relax a cluster, with the search for lower states (first steps chosen on PET-MAD-S v1.6.0, corrected to them), in the DFT code, 3 runs (70 atoms): 1,817 to 2,315 s each on 16 vCPUs (AMD EPYC).", "RPBE points that relax a cluster, with the search for lower states (first steps chosen on PET-MAD-S v1.6.0, corrected to them), in the DFT code, 2 runs (70 atoms): 338 to 1,610 s each on 16 vCPUs (AMD EPYC).", "PBEsol points that relax a cluster, with the search for lower states (first steps chosen on PET-MAD-S v1.6.0, corrected to them), in the DFT code, 2 runs (70 atoms): 580 to 1,051 s each on 16 vCPUs (AMD EPYC).", "r²SCAN+rVV10 single points of a cluster lifted off its slab, with the search for lower states, in the DFT code, 2 runs (6 atoms): 1,193 to 1,449 s each on 8 vCPUs (AMD EPYC)."]}